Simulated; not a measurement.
{"series": "Thermal ALD on TiN(100) from TiF4", "what_changes": "the co-reactant", "about": "These values are gathered from the members' own records, and the series may have further members that aren't given here. A pair of members is compared in the methods that have both. The methods disagree on it if two put it in opposite orders, each by more than any stated margin, and it's otherwise too close to tell if one is within that margin. Signs are counted likewise. A percentage is null where the mean size is within the margin. Agreement between methods doesn't show that they're right.", "quantities": [{"quantity": "the lowest temperature at which the film grows, limited or not, in K", "methods_and_checks": ["Our own mean-field simulations of thermal ALD on one face of the film, every 25 °C from 50 to 650 °C, with rate constants from plane-wave DFT: rev-vdW-DF2's structures and vibrations, and each functional's single points. Doses are 10 Pa of the precursor for 2 s and 100 Pa of each co-reactant for 10 s. optB88-vdW is close kin to rev-vdW-DF2, and RPBE has no dispersion, which can give a molecule a false barrier to landing. The model has only the film's own surface and buries free carbon only where a quantity says so, so it can miss the decomposition that ends a real window. It assumes that by-products never return, so that an uphill cycle can run, that a dose of Si or B limits itself, and that just one layer of a compound film can react in a cycle, and mixes freely. It also assumes that H and a co-reactant's own species don't crowd the precursor's, though in DFT's layers they do. Many windows rest on that, so a note gives rev-vdW-DF2's value with shared crowding where it differs. Each cycle has its own list of steps, whose choice can change a carbon-bearing precursor's growth hundreds of times, and decide whether there is any. A full layer can jam, since a step's products need their whole size in it, which can give a false lack of growth. Growth can be very sensitive to those sizes: making one residue 7% smaller cut one cycle's a hundredfold, and giving fragments that differ only in H their own sizes, in place of one, moved some onsets by over 200 K, in several functionals alike. Growth counts as the film's where it's near its composition, the precursor doesn't go on depositing with its residues, and no one foreign solid stays favoured, with over one atom a nm² of its foreign elements on the face, through all the doses (in unlimited growth, the precursor's) of the last cycle, or of most of the last ones where they swing. One usually is after some dose, so a real film may be impure. Growth doesn't count as self-limited where a longer dose of the precursor, or of a co-reactant with Al or Zn, was found to raise the deposit steeply, to several layers. All four functionals put every checked deposition from a halide, a carbonyl or RuO4 too far uphill, by about half of its enthalpy's mean size, so a lack of growth, or etching, may be false even where they agree. This model missed our pass mark against published processes (70% of each outcome right, and temperatures within 50 K, better than guessing their median and 75% in order). So did an earlier version, whose cases guided its changes. It ran at its own doses, on flat faces, and is fitted to no case, but wasn't built blind to any. Growth counted, self-limited or not, at any temperature that the paper tried, unless one foreign solid stayed favoured. The figures are rev-vdW-DF2's. Its new cases are too few for a pass. Of 6 processes that grew the metal, it grew it in 3, but all of those are just old cases with one more dose. In 6 that grew an oxide or a nitride, it grew no metal, but nothing else either. For 7 precursors, its temperatures of decomposition were a mean 219 K from the published ones (42% of the absolute temperature; +162 K with its sign), or 120 K (23%; +40 K) if their carbon can become graphite, against 85 K for guessing their median. Many of the published ones are only upper bounds, and one is disputed. On the old cases, which are no test of the changes, it grew the metal in 19 of the 24 that did (RPBE in 4, and rev-vdW-DF2 in 2 if every adsorbate crowds every other), and wrongly in 3 of the 11 that didn't. It was off by 78 K (16%; +58 K) in 18 lowest reported temperatures of growth, against 47 K for guessing, and by 267 K (50%; +255 K) in 8 of decomposition, or 126 K (24%; +37 K) with graphite, against 86 K. Temperatures outside 50 to 650 °C count as those ends, and without graphite 9 of the 15 precursors didn't decompose below 650 °C. Most of the processes that grew the metal burn the ligands of Ru, Rh or Ir, and none confirms the model's growth from a chloride, or of a silicide or an aluminide. The model also missed our pass mark on published processes for Co, Cu, Ni, Pt, W and four nitrides, with no silicide or aluminide among them. They were listed beforehand, but the model was then changed after runs on closely related cycles, and a few weren't calculated. In rev-vdW-DF2 it grew the metal in 13 of 15 that did (7 if every adsorbate crowds every other, and 4 in RPBE), though two of those were only a Cu precursor's own decomposition. The count stayed at 13 until more of nitrogen's steps were added, which made it 14, but that came after these results had been seen, so the gain is no test. It grew the metal in just 2 of 12 more that had been set aside as poorer tests. It grew a conducting nitride in 2 of 10 that did, and only from 450 °C. Of 28 that gave an oxide, another nitride or nothing, it wrongly grew the conductor in 11 (4 with that crowding), and nothing in 14. With O₂ or O₃ as the only co-reactant, all 12 processes of Co, Cu, Ni and W really gave oxides, but it gave the metal in 7. It was off by a mean 122 K (23% of the absolute temperature; +89 K with its sign) in 11 lowest reported temperatures of growth, most of all on the nitrides, against 79 K for guessing their median. In 11 temperatures of decomposition, many only bounds and none on Cu or Ni, it was off by 264 K (51%; +264 K), or 135 K (26%; +84 K) with graphite, against 66 K. Those figures count as 650 °C the 2 that didn't grow below that, and the 7 that didn't decompose (1 with graphite)."], "members": [{"member": "(CH3)2NNH2", "note": "None up to 923 K in RPBE. With shared crowding, 748 K. On a nitride the model has only some of the states through which a real cycle may run, and the metal has to lose its halogens and organic ligands before it joins the film. That can decide the outcome, so a lack of growth may be false.", "rev-vdW-DF2": 773.0, "r²SCAN+rVV10": 848.0, "optB88-vdW": 773.0}, {"member": "(CH3)3CNH2", "note": "None up to 923 K in rev-vdW-DF2 and RPBE. On a nitride the model has only some of the states through which a real cycle may run, and the metal has to lose its halogens and organic ligands before it joins the film. That can decide the outcome, so a lack of growth may be false.", "r²SCAN+rVV10": 898.0, "optB88-vdW": 823.0}, {"member": "H2 and then NH3", "note": "None up to 923 K in rev-vdW-DF2, optB88-vdW and RPBE. On a nitride the model has only some of the states through which a real cycle may run, and the metal has to lose its halogens and organic ligands before it joins the film. That can decide the outcome, so a lack of growth may be false.", "r²SCAN+rVV10": 898.0}, {"member": "N2H4", "note": "None up to 923 K in rev-vdW-DF2, r²SCAN+rVV10, optB88-vdW and RPBE. On a nitride the model has only some of the states through which a real cycle may run, and the metal has to lose its halogens and organic ligands before it joins the film. That can decide the outcome, so a lack of growth may be false."}, {"member": "NH3", "note": "None up to 923 K in rev-vdW-DF2, optB88-vdW and RPBE. On a nitride the model has only some of the states through which a real cycle may run, and the metal has to lose its halogens and organic ligands before it joins the film. That can decide the outcome, so a lack of growth may be false.", "r²SCAN+rVV10": 923.0}, {"member": "NH3 and then H2", "note": "None up to 923 K in rev-vdW-DF2 and RPBE. On a nitride the model has only some of the states through which a real cycle may run, and the metal has to lose its halogens and organic ligands before it joins the film. That can decide the outcome, so a lack of growth may be false.", "r²SCAN+rVV10": 873.0, "optB88-vdW": 823.0}], "agreement": {"margin": 25.0, "all methods": {"on_each_member's_sign": {"agree": 3, "disagree": 0}, "on_each_pair's_order": {"agree": 1, "disagree": 0, "too_close_to_tell": 2}}, "optB88-vdW against r²SCAN+rVV10": {"on_each_member's_sign": {"agree": 3, "disagree": 0}, "on_each_pair's_order": {"agree": 1, "disagree": 0, "too_close_to_tell": 2}, "mean_difference": -66.7, "mean_absolute_difference_as_percent_of_the_mean_size": 7.6, "mean_absolute_difference_in_changes_between_members_as_percent_of_their_mean_size": 50.0}}}, {"quantity": "the width of the film's window of self-limited growth up to 400 °C, in K (25 for each temperature in it)", "methods_and_checks": ["Our own mean-field simulations of thermal ALD on one face of the film, every 25 °C from 50 to 650 °C, with rate constants from plane-wave DFT: rev-vdW-DF2's structures and vibrations, and each functional's single points. Doses are 10 Pa of the precursor for 2 s and 100 Pa of each co-reactant for 10 s. optB88-vdW is close kin to rev-vdW-DF2, and RPBE has no dispersion, which can give a molecule a false barrier to landing. The model has only the film's own surface and buries free carbon only where a quantity says so, so it can miss the decomposition that ends a real window. It assumes that by-products never return, so that an uphill cycle can run, that a dose of Si or B limits itself, and that just one layer of a compound film can react in a cycle, and mixes freely. It also assumes that H and a co-reactant's own species don't crowd the precursor's, though in DFT's layers they do. Many windows rest on that, so a note gives rev-vdW-DF2's value with shared crowding where it differs. Each cycle has its own list of steps, whose choice can change a carbon-bearing precursor's growth hundreds of times, and decide whether there is any. A full layer can jam, since a step's products need their whole size in it, which can give a false lack of growth. Growth can be very sensitive to those sizes: making one residue 7% smaller cut one cycle's a hundredfold, and giving fragments that differ only in H their own sizes, in place of one, moved some onsets by over 200 K, in several functionals alike. Growth counts as the film's where it's near its composition, the precursor doesn't go on depositing with its residues, and no one foreign solid stays favoured, with over one atom a nm² of its foreign elements on the face, through all the doses (in unlimited growth, the precursor's) of the last cycle, or of most of the last ones where they swing. One usually is after some dose, so a real film may be impure. Growth doesn't count as self-limited where a longer dose of the precursor, or of a co-reactant with Al or Zn, was found to raise the deposit steeply, to several layers. All four functionals put every checked deposition from a halide, a carbonyl or RuO4 too far uphill, by about half of its enthalpy's mean size, so a lack of growth, or etching, may be false even where they agree. This model missed our pass mark against published processes (70% of each outcome right, and temperatures within 50 K, better than guessing their median and 75% in order). So did an earlier version, whose cases guided its changes. It ran at its own doses, on flat faces, and is fitted to no case, but wasn't built blind to any. Growth counted, self-limited or not, at any temperature that the paper tried, unless one foreign solid stayed favoured. The figures are rev-vdW-DF2's. Its new cases are too few for a pass. Of 6 processes that grew the metal, it grew it in 3, but all of those are just old cases with one more dose. In 6 that grew an oxide or a nitride, it grew no metal, but nothing else either. For 7 precursors, its temperatures of decomposition were a mean 219 K from the published ones (42% of the absolute temperature; +162 K with its sign), or 120 K (23%; +40 K) if their carbon can become graphite, against 85 K for guessing their median. Many of the published ones are only upper bounds, and one is disputed. On the old cases, which are no test of the changes, it grew the metal in 19 of the 24 that did (RPBE in 4, and rev-vdW-DF2 in 2 if every adsorbate crowds every other), and wrongly in 3 of the 11 that didn't. It was off by 78 K (16%; +58 K) in 18 lowest reported temperatures of growth, against 47 K for guessing, and by 267 K (50%; +255 K) in 8 of decomposition, or 126 K (24%; +37 K) with graphite, against 86 K. Temperatures outside 50 to 650 °C count as those ends, and without graphite 9 of the 15 precursors didn't decompose below 650 °C. Most of the processes that grew the metal burn the ligands of Ru, Rh or Ir, and none confirms the model's growth from a chloride, or of a silicide or an aluminide. The model also missed our pass mark on published processes for Co, Cu, Ni, Pt, W and four nitrides, with no silicide or aluminide among them. They were listed beforehand, but the model was then changed after runs on closely related cycles, and a few weren't calculated. In rev-vdW-DF2 it grew the metal in 13 of 15 that did (7 if every adsorbate crowds every other, and 4 in RPBE), though two of those were only a Cu precursor's own decomposition. The count stayed at 13 until more of nitrogen's steps were added, which made it 14, but that came after these results had been seen, so the gain is no test. It grew the metal in just 2 of 12 more that had been set aside as poorer tests. It grew a conducting nitride in 2 of 10 that did, and only from 450 °C. Of 28 that gave an oxide, another nitride or nothing, it wrongly grew the conductor in 11 (4 with that crowding), and nothing in 14. With O₂ or O₃ as the only co-reactant, all 12 processes of Co, Cu, Ni and W really gave oxides, but it gave the metal in 7. It was off by a mean 122 K (23% of the absolute temperature; +89 K with its sign) in 11 lowest reported temperatures of growth, most of all on the nitrides, against 79 K for guessing their median. In 11 temperatures of decomposition, many only bounds and none on Cu or Ni, it was off by 264 K (51%; +264 K), or 135 K (26%; +84 K) with graphite, against 66 K. Those figures count as 650 °C the 2 that didn't grow below that, and the 7 that didn't decompose (1 with graphite)."], "members": [{"member": "(CH3)2NNH2", "note": "On a nitride the model has only some of the states through which a real cycle may run, and the metal has to lose its halogens and organic ligands before it joins the film. That can decide the outcome, so a lack of growth may be false.", "rev-vdW-DF2": 0.0, "r²SCAN+rVV10": 0.0, "optB88-vdW": 0.0, "RPBE": 0.0}, {"member": "(CH3)3CNH2", "note": "On a nitride the model has only some of the states through which a real cycle may run, and the metal has to lose its halogens and organic ligands before it joins the film. That can decide the outcome, so a lack of growth may be false.", "rev-vdW-DF2": 0.0, "r²SCAN+rVV10": 0.0, "optB88-vdW": 0.0, "RPBE": 0.0}, {"member": "H2 and then NH3", "note": "On a nitride the model has only some of the states through which a real cycle may run, and the metal has to lose its halogens and organic ligands before it joins the film. That can decide the outcome, so a lack of growth may be false.", "rev-vdW-DF2": 0.0, "r²SCAN+rVV10": 0.0, "optB88-vdW": 0.0, "RPBE": 0.0}, {"member": "N2H4", "note": "On a nitride the model has only some of the states through which a real cycle may run, and the metal has to lose its halogens and organic ligands before it joins the film. That can decide the outcome, so a lack of growth may be false.", "rev-vdW-DF2": 0.0, "r²SCAN+rVV10": 0.0, "optB88-vdW": 0.0, "RPBE": 0.0}, {"member": "NH3", "note": "On a nitride the model has only some of the states through which a real cycle may run, and the metal has to lose its halogens and organic ligands before it joins the film. That can decide the outcome, so a lack of growth may be false.", "rev-vdW-DF2": 0.0, "r²SCAN+rVV10": 0.0, "optB88-vdW": 0.0, "RPBE": 0.0}, {"member": "NH3 and then H2", "note": "On a nitride the model has only some of the states through which a real cycle may run, and the metal has to lose its halogens and organic ligands before it joins the film. That can decide the outcome, so a lack of growth may be false.", "rev-vdW-DF2": 0.0, "r²SCAN+rVV10": 0.0, "optB88-vdW": 0.0, "RPBE": 0.0}], "agreement": {"margin": 25.0, "all methods but RPBE": {"on_each_member's_sign": {"agree": 0, "disagree": 0, "too_close_to_tell": 6}, "on_each_pair's_order": {"agree": 0, "disagree": 0, "too_close_to_tell": 15}}, "all methods": {"on_each_member's_sign": {"agree": 0, "disagree": 0, "too_close_to_tell": 6}, "on_each_pair's_order": {"agree": 0, "disagree": 0, "too_close_to_tell": 15}}, "r²SCAN+rVV10 against rev-vdW-DF2": {"on_each_member's_sign": {"agree": 0, "disagree": 0, "too_close_to_tell": 6}, "on_each_pair's_order": {"agree": 0, "disagree": 0, "too_close_to_tell": 15}, "mean_difference": 0.0, "mean_absolute_difference_as_percent_of_the_mean_size": null, "mean_absolute_difference_in_changes_between_members_as_percent_of_their_mean_size": null}, "optB88-vdW against rev-vdW-DF2": {"on_each_member's_sign": {"agree": 0, "disagree": 0, "too_close_to_tell": 6}, "on_each_pair's_order": {"agree": 0, "disagree": 0, "too_close_to_tell": 15}, "mean_difference": 0.0, "mean_absolute_difference_as_percent_of_the_mean_size": null, "mean_absolute_difference_in_changes_between_members_as_percent_of_their_mean_size": null}, "RPBE against rev-vdW-DF2": {"on_each_member's_sign": {"agree": 0, "disagree": 0, "too_close_to_tell": 6}, "on_each_pair's_order": {"agree": 0, "disagree": 0, "too_close_to_tell": 15}, "mean_difference": 0.0, "mean_absolute_difference_as_percent_of_the_mean_size": null, "mean_absolute_difference_in_changes_between_members_as_percent_of_their_mean_size": null}}}]}